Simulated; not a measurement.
{"series": "On the (110) face of a copper(I) halide, a metal atom takes 1 NH₃", "what_changes": "the compound", "about": "These values are gathered from the members' own records, and the series may have further members that aren't given here. A pair of members is compared in the methods that have both. The methods disagree on it if two put it in opposite orders, each by more than any stated margin, and it's otherwise too close to tell if one is within that margin. Signs are counted likewise. A percentage is null where the mean size is within the margin. Agreement between methods doesn't show that they're right.", "quantities": [{"quantity": "the energy to take up the last ligand, in eV"}, {"quantity": "the energy for the atom to leave with its ligands, in eV"}, {"quantity": "the energy of the whole removal from this site, in eV"}, {"quantity": "the energy of the whole removal from the bulk crystal, in eV", "methods_and_checks": ["A model of a step in thermal atomic layer etching. Materials and reagents are varied systematically, so this pair needn't be a known or workable etch. Each value is the energy of its equation's right side less the left, so a large positive one is a very unfavourable step. What isn't in square brackets is a gas. Each gas is the one written molecule, though some would condense or form dimers, as those of Al and Ga do strongly. Plane-wave PAW DFT, with no zero-point terms. Learned potentials proposed the structures, r²SCAN+rVV10 converged them, and any other method is a single point on those. RPBE has no dispersion term, so can put a state that dispersion binds, as it does a large adsorbed molecule, far too high. This sort of step hasn't been checked against measurements on surfaces. With two or more ligands on the atom, one search alone can miss a far lower form. "], "members": [{"member": "CuBr", "note": "[Cu's share of the crystal] + NH₃ → CuBr(NH₃). Its own record lists a doubt.", "r²SCAN+rVV10": 0.6, "HSE06-D3(BJ)": 0.82, "rev-vdW-DF2": 0.35, "RPBE": -0.25, "ωB97M-V": 0.58}, {"member": "CuCl", "note": "[Cu's share of the crystal] + NH₃ → CuCl(NH₃). Its own record lists a doubt.", "r²SCAN+rVV10": 0.57, "HSE06-D3(BJ)": 0.71, "rev-vdW-DF2": 0.3, "RPBE": -0.31, "ωB97M-V": 0.52}], "agreement": {"margin": 0.03, "all methods but RPBE": {"on_each_member's_sign": {"agree": 2, "disagree": 0}, "on_each_pair's_order": {"agree": 0, "disagree": 0, "too_close_to_tell": 1}}, "all methods": {"on_each_member's_sign": {"agree": 0, "disagree": 2}, "on_each_pair's_order": {"agree": 0, "disagree": 0, "too_close_to_tell": 1}}, "HSE06-D3(BJ) against r²SCAN+rVV10": {"on_each_member's_sign": {"agree": 2, "disagree": 0}, "on_each_pair's_order": {"agree": 0, "disagree": 0, "too_close_to_tell": 1}, "mean_difference": 0.18, "mean_absolute_difference_as_percent_of_the_mean_size": 30.8, "mean_absolute_difference_in_changes_between_members_as_percent_of_their_mean_size": 266.7}, "rev-vdW-DF2 against r²SCAN+rVV10": {"on_each_member's_sign": {"agree": 2, "disagree": 0}, "on_each_pair's_order": {"agree": 0, "disagree": 0, "too_close_to_tell": 1}, "mean_difference": -0.26, "mean_absolute_difference_as_percent_of_the_mean_size": 44.4, "mean_absolute_difference_in_changes_between_members_as_percent_of_their_mean_size": 66.7}, "ωB97M-V against r²SCAN+rVV10": {"on_each_member's_sign": {"agree": 2, "disagree": 0}, "on_each_pair's_order": {"agree": 0, "disagree": 0, "too_close_to_tell": 1}, "mean_difference": -0.035, "mean_absolute_difference_as_percent_of_the_mean_size": 6.0, "mean_absolute_difference_in_changes_between_members_as_percent_of_their_mean_size": 100.0}, "RPBE against r²SCAN+rVV10": {"on_each_member's_sign": {"agree": 0, "disagree": 2}, "on_each_pair's_order": {"agree": 0, "disagree": 0, "too_close_to_tell": 1}, "mean_difference": -0.865, "mean_absolute_difference_as_percent_of_the_mean_size": 147.9, "mean_absolute_difference_in_changes_between_members_as_percent_of_their_mean_size": 100.0}}}]}